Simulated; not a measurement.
{"formula": "LiRaSb", "space_group": "P6_3/mmc", "property": "effective masses", "method": {"name": "r²SCAN+rVV10 without spin–orbit coupling or phonons, as the bare bands' conductivity masses, averaged over each edge's carriers at 300 K", "program": "The DFT code and BoltzTraP2 26.3.1", "known_error": "In our tests against HSE06 with spin–orbit coupling, r²SCAN's mean masses were 8% off for the electrons of 12 semiconductors and 13% off for the holes of nine, which were mostly too light."}, "notes": ["A carrier's mass is the harmonic mean over directions.", "The distance to the next band is the least at one k-point, among the states within 0.1 eV of the edge.", "Spin–orbit coupling on its heavy atoms can change the masses markedly.", "Spin–orbit coupling splits a degenerate valence top, and can make the holes' density-of-states mass lighter.", "The remaining notes are on the crystal's structure and ground state.", "Nearly all the compounds of Ra from which the hull is built are copies of like elements' compounds, so a missing competing phase is likelier than usual.", "The gap in r²SCAN+rVV10 is typically 20 to 30% too narrow, by our tests.", "With spin–orbit coupling a gap in r²SCAN+rVV10 is usually too narrow, so it needn't be nearer the real one than the gap without."], "structure": {"cell": {"a": 4.97, "c": 9.514}, "sites": [["Li", "2c", "1/3", "2/3", 0.25], ["Ra", "2a", 0, 0, 0], ["Sb", "2d", "1/3", "2/3", 0.75]], "relaxed_in": "r²SCAN+rVV10", "starting_structure": "a guess, made by putting other elements into another crystal's structure, with its cell estimated from like compounds, by learned potentials and a fit to DFT's volumes"}, "values": {"electron_mass_mₑ": 0.33, "electron_masses_by_direction_mₑ": {"in the ab plane": 0.35, "along c": 0.28}, "electron_density_of_states_mass_mₑ": 0.69, "effective_density_of_conduction_states_at_300_K_per_cm3": 1.4e+19, "conduction_bottom_at": "Γ", "distance_to_the_next_conduction_band_eV": 0.2, "hole_mass_mₑ": 0.52, "hole_masses_by_direction_mₑ": {"in the ab plane": 0.49, "along c": 0.6}, "hole_density_of_states_mass_mₑ": 0.86, "effective_density_of_valence_states_at_300_K_per_cm3": 2e+19, "valence_top_at": "Γ", "distance_to_the_next_valence_band_eV": 0.0}, "ground_state": {"method": "r²SCAN+rVV10", "program": "dft", "energy_above_hull_meV_per_atom": 0, "magnetic_order": "none"}, "notes_on_the_results": {"notes": ["Two bands meet at the valence top, to within 5 meV."]}, "run_times": {"this_property": ["r²SCAN+rVV10 single point with band energies, 3 runs (6 atoms, 75 k-points): from 11 s (bands at 121 k-points) to 14 s (bands at 87 k-points) on 4 vCPUs, summing to 39 s.", "r²SCAN+rVV10 single point with band energies, 3 runs (6 atoms, 75 k-points): from 8 s to 17 s (both of those: bands at 320 k-points) on 16 vCPUs, summing to 35 s.", "BoltzTraP2, band interpolation and Boltzmann transport (6 atoms, 6 bands, 391 irreducible k-points): 23 s on 4 vCPUs (Intel Xeon).", "Together these used 13 vCPU-minutes."]}}